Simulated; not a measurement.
{"material": "I-42d AgGaS₂(101) on R3m GeTe(11-20)", "family": "junctions of semiconductors and insulators", "design": {"substrate": "GeTe", "film": "AgGaS2", "fit": 1}, "method": "One abrupt interface between two stoichiometric slabs in vacuum, at 0 K, with the film strained to the substrate. Indices are on the axes of each space group's standard setting. Each crystal was relaxed beforehand in r²SCAN+rVV10 in VASP. The learned potential PET-MAD ranked its faces and endings, and with D3 chose the arrangement, and but for magnetic metals and some other magnets set the film's thinning and inner displacements and each slab's far face, which DFT holds as they are. r²SCAN+rVV10 in our DFT code (PAW, 480 eV, dipole correction) relaxed up to 6 Å on each side of the interface, and the same atoms of each slab alone, for up to three pairs of endings. The values are those of the pair with the highest work of separation less the cost of its two cuts, which is the potential's less what the bare slabs gain in DFT. Band edges are those of the unstrained bulk crystals in HSE06, plus any spin–orbit shift, lined up by the atoms' potentials in each slab's middle, and followed to the interface along any field there. The spin–orbit shifts of GeTe are HSE06's own, on that build. They're how far the whole zone's edges move, against the mean potential, when the coupling is turned on. The spin–orbit shifts of AgGaS₂ are from r²SCAN in VASP.", "check_against_measurements": {"summary": "The valence offsets were compared with published measurements on 103 pairs, whatever face was measured, and the conduction offsets on 40, many of them derived from measured gaps. They were 0.91 and 0.93 eV off (root mean square). Half of the valence offsets were within 0.38 eV, but 19 missed by over 1 eV, and the worst by 3.9 eV. Sorted afterwards, those with a face that is said to be made neutral by a partly filled plane, or with a warning of a field, did no better than predicting no change, and those with a gap of over 6 eV were about 1.2 eV off. The work and the dipole are unchecked. About a fifth of the library was added after this comparison: most of its magnets, ordered alloys and semimetals, every crystal of over 24 atoms, and those with Pr, Nd or a noble gas.", "properties": {"valence offset": {"bar": "missed, with a mean error in a change of 0.92 eV, against a bar of 0.35 and 1.76 for predicting no change", "least_change_taken_as_resolved": "0.95 eV"}, "conduction offset": {"bar": "missed, with a mean error in a change of 0.70 eV, against a bar of 0.35 and 1.42 for predicting no change", "least_change_taken_as_resolved": "0.95 eV"}}}, "known_limit": "Our DFT code often warns that a k-mesh, which is shifted off Γ, lacks the crystal's symmetry. For 107 bulk crystals with that warning, the HSE06 gaps were within 0.1 eV of VASP's. Its effect on the slabs is untested.", "warnings": ["Nothing tests how far the two crystals would react in time, or whether this interface could be grown. Other faces, endings or oxygen contents can give very different values."], "caution": "Some of these results are doubtful; see the notes after them.", "substrate": {"formula": "GeTe", "space_group": "R3m", "lattice_lengths_A": [4.177, 4.177, 10.751], "face": "(11-20)", "cells_in_the_ending": 1, "outer_planes_before_relaxing": "GeTe, GeTe at 2.1 Å", "on_the_relaxed_bare_face": "each element's outermost atom lies at a depth of 0.0 Å for Te and 0.2 Å for Ge", "hse06_gap_eV": 0.6, "r2scan_rvv10_gap_without_spin_orbit_coupling_eV": 0.55, "spin_orbit_coupling_included": true, "bare_ionisation_energy_eV": 4.66, "bare_electron_affinity_eV": 4.06}, "film": {"formula": "AgGaS2", "space_group": "I-42d", "lattice_lengths_A": [5.735, 5.735, 10.313], "face": "(101)", "cells_in_the_ending": 1, "outer_planes_before_relaxing": "Ag, S at 0.6 Å, Ag at 1.3 Å, S at 2.1 Å", "on_the_relaxed_bare_face": "each element's outermost atom lies at a depth of 0.0 Å for S, 0.4 Å for Ag and 2.0 Å for Ga", "note": "The lattice lengths are the unstrained crystal's, and the bare levels the strained film's.", "hse06_gap_eV": 2.27, "r2scan_rvv10_gap_without_spin_orbit_coupling_eV": 1.56, "spin_orbit_coupling_included": true, "bare_ionisation_energy_eV": 6.25, "bare_electron_affinity_eV": 3.98}, "fit": "3 cells of AgGaS₂(101) on 4 of GeTe(11-20), with [13-1] along [4-40-1], in 103.7 Å² and 208 atoms; the film is strained by +3.6% and −1.4% in the plane and −1.1% along its normal", "values": {"valence_offset_eV": -1.46, "conduction_offset_eV": 0.21, "work_of_separation_J_per_m2": 0.6, "shortest_distance_across_A": 2.43, "interface_dipole_eV": 0.14, "alignment": "straddling (type I), with the lower conduction edge in GeTe and the higher valence edge in GeTe"}, "standard_errors": {}, "definitions": {"valence_offset_eV": "The film's valence edge less the substrate's.", "conduction_offset_eV": "The film's conduction edge less the substrate's.", "work_of_separation_J_per_m2": "The energy to part the interface into two relaxed slabs, with the film still strained.", "shortest_distance_across_A": "The shortest distance between an atom of the substrate and one of the film.", "interface_dipole_eV": "How far joining raises the film's levels against the substrate's, from where a common vacuum level puts them."}, "search": ["the learned potential PET-MAD, with D3's dispersion, relaxed 32 placings of 2 pairs of endings, and has a work of separation of 0.65 J/m² for this one", "GeTe ends, before relaxing and in one cell of its face, in GeTe, GeTe at 2.1 Å", "AgGaS₂ ends, before relaxing and in one cell of its face, in Ag, S at 0.6 Å, Ag at 1.3 Å, S at 2.1 Å"], "other_endings": ["in the same DFT with AgGaS₂ ending in S, Ga at 0.4 Å, S at 1.1 Å, Ga at 1.7 Å, which ranks 0.10 J/m² behind: valence offset −1.25 eV, conduction offset +0.42 eV, dipole +0.69 eV and work of separation 0.53 J/m², with a bare ionisation energy of 6.59 eV for AgGaS₂ and S–Ge nearest across (its joined cell's furthest atom, of Te, moved 0.80 Å; less sure, for a field in a slab)"], "bonding": "shortest distance across 2.43 Å (S–Ge, the film's atom first); contacts within 1.17 times their covalent radii and 0.7 Å of both atoms' shortest: S–Ge 1.9 per nm² at 2.43–2.49 Å, Ag–Ge 1.9 per nm² at 2.67–2.91 Å, Ag–Te 5.8 per nm² at 2.80–2.93 Å", "structure": {"cell_A": [[-8.358, 6.002, 0.0], [-8.92, -6.002, 0.0], [0.0, 0.0, 60.48]], "symbols": "Ge Te Ge Te Ge Te Ge Te Ge Te Ge Te Ge Te Ge Te Ge Te Ge Te Ge Te Ge Te Ge Te Ge Te Ge Te Ge Te Ge Te Ge Te Ge Te Ge Te Ge Te Ge Te Ge Te Ge Te Ge Te Ge Te Ge Te Ge Te Ge Te Ge Te Ge Te Ge Te Ge Te Ge Te Ge Te Ge Te Ge Te Ge Te Ge Te Ge Te Ge Te Ge Te Ge Te Ge Te S Ga S Ga S Ag S Ag S Ga S Ga S Ag S Ag S Ga S Ga S Ag S Ag S Ga S Ga S Ag S Ag S Ga S Ga S Ag S Ag S Ga S Ga S Ag S Ag S Ga S Ga S Ag S Ag S Ga S Ga S Ag S Ag S Ga S Ga S Ag S Ag S Ga S Ga S Ag S Ag S Ga S Ga S Ag S Ag S Ga S Ga S Ag S Ag S Ga S Ga S Ag S Ag S Ga S Ga S Ag S Ag S Ga S Ga S Ag S Ag", "substrate_atoms": 88, "positions_from_the_learned_potential_A": [[-0.3, 0.07, 7.3], [-8.85, 2.76, 7.03], [-10.88, 2.94, 8.91], [-2.52, -0.22, 9.1], [-9.01, -5.92, 11.38], [-8.82, 2.79, 11.3], [-10.68, 2.99, 13.36], [-2.47, -0.21, 13.36], [-8.38, 5.99, 15.45], [-8.81, 2.79, 15.45], [-10.68, 2.99, 17.54], [-2.47, -0.21, 17.54], [-8.38, 5.99, 19.63], [-8.81, 2.79, 19.63], [-10.68, 2.99, 21.71], [-2.47, -0.21, 21.71], [-0.13, 0.02, 23.71], [-8.8, 2.79, 23.84], [-10.91, 2.96, 26.09], [-2.61, -0.18, 26.1], [-17.18, 0.02, 28.2], [-8.9, 2.82, 28.05], [-13.26, 0.07, 7.3], [-4.53, 2.76, 7.03], [-6.56, 2.94, 8.91], [-15.48, -0.22, 9.1], [-13.05, 0.08, 11.38], [-4.5, 2.79, 11.3], [-6.36, 2.99, 13.36], [-15.43, -0.21, 13.36], [-12.98, -0.01, 15.45], [-4.49, 2.79, 15.45], [-6.36, 2.99, 17.54], [-15.43, -0.21, 17.54], [-12.98, -0.01, 19.63], [-4.49, 2.79, 19.63], [-6.36, 2.99, 21.71], [-15.43, -0.21, 21.71], [-13.04, 0.05, 23.71], [-4.52, 2.81, 23.84], [-6.49, 2.94, 25.93], [-15.35, -0.17, 26.06], [-13.09, -0.36, 27.72], [-4.41, 2.98, 28.01], [-8.94, 0.07, 7.3], [-9.13, -3.24, 7.03], [-11.16, -3.07, 8.91], [-11.16, -0.22, 9.1], [-8.73, 0.08, 11.38], [-9.1, -3.21, 11.3], [-10.96, -3.01, 13.36], [-11.11, -0.21, 13.36], [-8.66, -0.01, 15.45], [-9.09, -3.21, 15.45], [-10.96, -3.01, 17.54], [-11.11, -0.21, 17.54], [-8.66, -0.01, 19.63], [-9.09, -3.21, 19.63], [-10.96, -3.01, 21.71], [-11.11, -0.21, 21.71], [-8.69, 0.02, 23.75], [-9.09, -3.21, 23.76], [-10.94, -3.16, 26.0], [-11.1, -0.21, 25.85], [-8.95, 0.05, 27.75], [-8.98, -3.2, 27.95], [-4.62, 0.07, 7.3], [-13.17, 2.76, 7.03], [-6.84, -3.07, 8.91], [-6.84, -0.22, 9.1], [-4.41, 0.08, 11.38], [-4.78, -3.21, 11.3], [-6.64, -3.01, 13.36], [-6.79, -0.21, 13.36], [-4.34, -0.01, 15.45], [-13.13, 2.79, 15.45], [-6.64, -3.01, 17.54], [-6.79, -0.21, 17.54], [-4.34, -0.01, 19.63], [-4.77, -3.21, 19.63], [-6.64, -3.01, 21.71], [-6.79, -0.21, 21.71], [-4.4, 0.02, 23.93], [-4.75, -3.18, 23.77], [-6.73, -2.99, 25.97], [-6.84, -0.14, 25.78], [-4.64, -0.24, 28.18], [-4.82, -2.97, 27.95], [-14.92, 1.58, 53.45], [-5.5, -2.8, 52.43], [-8.85, 5.27, 52.72], [-8.07, -5.06, 51.91], [-11.96, 2.8, 51.31], [-13.52, -1.27, 50.77], [-15.26, 0.46, 49.99], [-13.61, 2.29, 49.42], [-9.09, 4.35, 48.56], [-16.52, 0.05, 48.14], [-11.86, 1.95, 47.52], [-7.97, -2.25, 46.91], [-15.09, -0.49, 46.44], [-13.56, 1.41, 45.72], [-6.76, -2.69, 45.03], [-7.69, 5.14, 44.44], [-12.12, 1.18, 43.61], [-8.03, -3.12, 43.18], [-14.89, -1.21, 42.57], [-13.59, 0.59, 41.96], [-6.6, -3.65, 41.49], [-7.67, 4.25, 40.76], [-0.87, 0.14, 40.08], [-8.12, -4.03, 39.48], [-6.23, 4.01, 38.65], [-13.66, -0.28, 38.23], [-14.76, 1.62, 37.61], [-5.1, -2.58, 37.0], [-9.07, 5.18, 36.53], [-8.1, -4.92, 35.81], [-12.25, 2.98, 35.12], [-13.81, -1.17, 34.59], [-15.05, 0.83, 33.66], [-13.5, 2.5, 33.28], [-8.88, 4.32, 32.57], [-16.54, 0.19, 32.03], [-12.0, 2.0, 31.64], [-10.17, 3.57, 30.45], [-15.56, -0.3, 30.05], [-13.48, 1.01, 29.92], [-9.16, 1.58, 53.45], [-8.09, 3.2, 52.43], [-12.01, -0.73, 52.72], [-10.67, 0.94, 51.91], [-6.2, 2.8, 51.31], [-7.76, -1.27, 50.77], [-9.5, 0.46, 49.99], [-7.85, 2.29, 49.42], [-12.25, -1.66, 48.56], [-10.76, 0.05, 48.14], [-6.1, 1.95, 47.52], [-10.56, 3.75, 46.91], [-9.33, -0.49, 46.44], [-7.8, 1.41, 45.72], [-9.36, 3.31, 45.03], [-10.85, -0.86, 44.44], [-6.36, 1.18, 43.61], [-10.63, 2.88, 43.18], [-9.13, -1.21, 42.57], [-7.83, 0.59, 41.96], [-9.2, 2.35, 41.49], [-10.83, -1.75, 40.76], [-12.38, 0.14, 40.08], [-10.72, 1.97, 39.48], [-9.39, -1.99, 38.65], [-7.9, -0.28, 38.23], [-9.0, 1.62, 37.61], [-7.7, 3.42, 37.0], [-12.23, -0.82, 36.53], [-10.7, 1.08, 35.81], [-6.49, 2.98, 35.12], [-7.88, -1.3, 34.45], [-9.21, 0.77, 33.75], [-7.72, 2.47, 33.27], [-12.15, -1.62, 32.7], [-10.75, 0.16, 32.15], [-6.2, 1.95, 31.57], [-13.55, -2.11, 30.65], [-9.94, -0.51, 30.17], [-8.07, 1.09, 30.29], [-3.4, 1.58, 53.45], [-11.25, -2.8, 52.43], [-6.25, -0.73, 52.72], [-4.91, 0.94, 51.91], [-9.36, -3.2, 51.31], [-2.0, -1.27, 50.77], [-3.74, 0.46, 49.99], [-11.01, -3.71, 49.42], [-6.49, -1.66, 48.56], [-5.0, 0.05, 48.14], [-9.26, -4.05, 47.52], [-13.72, -2.25, 46.91], [-3.57, -0.49, 46.44], [-2.04, 1.41, 45.72], [-12.52, -2.69, 45.03], [-5.1, -0.86, 44.44], [-9.52, -4.82, 43.61], [-4.87, 2.88, 43.18], [-3.37, -1.21, 42.57], [-2.07, 0.59, 41.96], [-3.44, 2.35, 41.49], [-5.07, -1.75, 40.76], [-6.63, 0.14, 40.08], [-4.96, 1.97, 39.48], [-3.63, -1.99, 38.65], [-2.14, -0.28, 38.23], [-3.24, 1.62, 37.61], [-10.86, -2.58, 37.0], [-6.47, -0.82, 36.53], [-4.94, 1.08, 35.81], [-9.65, -3.02, 35.12], [-2.14, -1.31, 34.49], [-3.47, 0.76, 33.76], [-10.98, -3.5, 33.34], [-6.14, -1.58, 32.53], [-4.75, 0.18, 31.97], [-9.53, -4.0, 31.65], [-8.17, -1.88, 31.24], [-3.34, -0.27, 30.21], [-11.2, -3.92, 29.66]], "relaxed_positions_A": [[-0.3, 0.07, 7.3], [-8.85, 2.76, 7.03], [-10.88, 2.94, 8.91], [-2.52, -0.22, 9.1], [-9.01, -5.92, 11.38], [-8.82, 2.79, 11.3], [-10.68, 2.99, 13.36], [-2.47, -0.21, 13.36], [-8.38, 5.99, 15.45], [-8.81, 2.79, 15.45], [-10.68, 2.99, 17.54], [-2.47, -0.21, 17.54], [-8.38, 5.99, 19.63], [-8.81, 2.79, 19.63], [-10.68, 2.99, 21.71], [-2.47, -0.21, 21.71], [-0.12, 0.0, 23.67], [-8.81, 2.81, 23.84], [-10.92, 2.92, 26.07], [-2.6, -0.18, 26.11], [-17.18, 0.0, 28.15], [-8.92, 2.82, 28.02], [-13.26, 0.07, 7.3], [-4.53, 2.76, 7.03], [-6.56, 2.94, 8.91], [-15.48, -0.22, 9.1], [-13.05, 0.08, 11.38], [-4.5, 2.79, 11.3], [-6.36, 2.99, 13.36], [-15.43, -0.21, 13.36], [-12.98, -0.01, 15.45], [-4.49, 2.79, 15.45], [-6.36, 2.99, 17.54], [-15.43, -0.21, 17.54], [-12.98, -0.01, 19.63], [-4.49, 2.79, 19.63], [-6.36, 2.99, 21.71], [-15.43, -0.21, 21.71], [-13.04, 0.07, 23.68], [-4.51, 2.81, 23.83], [-6.47, 2.96, 25.89], [-15.35, -0.17, 26.02], [-13.09, -0.41, 27.68], [-4.44, 2.89, 27.98], [-8.94, 0.07, 7.3], [-9.13, -3.24, 7.03], [-11.16, -3.07, 8.91], [-11.16, -0.22, 9.1], [-8.73, 0.08, 11.38], [-9.1, -3.21, 11.3], [-10.96, -3.01, 13.36], [-11.11, -0.21, 13.36], [-8.66, -0.01, 15.45], [-9.09, -3.21, 15.45], [-10.96, -3.01, 17.54], [-11.11, -0.21, 17.54], [-8.66, -0.01, 19.63], [-9.09, -3.21, 19.63], [-10.96, -3.01, 21.71], [-11.11, -0.21, 21.71], [-8.69, 0.03, 23.71], [-9.11, -3.24, 23.78], [-10.94, -3.2, 26.03], [-11.13, -0.23, 25.81], [-8.96, 0.03, 27.65], [-8.96, -3.22, 27.95], [-4.62, 0.07, 7.3], [-13.17, 2.76, 7.03], [-6.84, -3.07, 8.91], [-6.84, -0.22, 9.1], [-4.41, 0.08, 11.38], [-4.78, -3.21, 11.3], [-6.64, -3.01, 13.36], [-6.79, -0.21, 13.36], [-4.34, -0.01, 15.45], [-13.13, 2.79, 15.45], [-6.64, -3.01, 17.54], [-6.79, -0.21, 17.54], [-4.34, -0.01, 19.63], [-4.77, -3.21, 19.63], [-6.64, -3.01, 21.71], [-6.79, -0.21, 21.71], [-4.38, 0.03, 23.9], [-4.75, -3.19, 23.76], [-6.75, -3.01, 25.94], [-6.86, -0.14, 25.78], [-4.63, -0.26, 28.1], [-4.84, -3.01, 27.9], [-14.95, 1.55, 53.43], [-5.53, -2.83, 52.42], [-8.88, 5.24, 52.7], [-8.11, -5.09, 51.89], [-11.99, 2.77, 51.3], [-13.55, -1.3, 50.75], [-15.29, 0.43, 49.97], [-13.64, 2.26, 49.4], [-9.12, 4.32, 48.55], [-16.55, 0.02, 48.12], [-11.89, 1.92, 47.51], [-8.0, -2.28, 46.9], [-15.12, -0.52, 46.42], [-13.59, 1.38, 45.7], [-6.79, -2.72, 45.01], [-7.73, 5.11, 44.42], [-12.15, 1.15, 43.59], [-8.06, -3.15, 43.17], [-14.92, -1.24, 42.55], [-13.62, 0.56, 41.94], [-6.63, -3.68, 41.47], [-7.7, 4.22, 40.75], [-0.9, 0.11, 40.06], [-8.15, -4.06, 39.47], [-6.26, 3.98, 38.64], [-13.69, -0.31, 38.21], [-14.79, 1.59, 37.6], [-5.13, -2.61, 36.99], [-9.1, 5.15, 36.51], [-8.13, -4.95, 35.79], [-12.28, 2.95, 35.1], [-13.83, -1.2, 34.56], [-15.07, 0.81, 33.64], [-13.52, 2.46, 33.24], [-8.9, 4.28, 32.55], [-16.56, 0.16, 32.0], [-12.01, 1.95, 31.61], [-10.2, 3.54, 30.4], [-15.57, -0.36, 30.03], [-13.54, 1.01, 29.89], [-9.19, 1.55, 53.43], [-8.12, 3.17, 52.42], [-12.04, -0.76, 52.7], [-10.7, 0.91, 51.89], [-6.23, 2.77, 51.3], [-7.79, -1.3, 50.75], [-9.53, 0.43, 49.97], [-7.88, 2.26, 49.4], [-12.28, -1.69, 48.55], [-10.79, 0.02, 48.12], [-6.13, 1.92, 47.51], [-10.6, 3.72, 46.9], [-9.36, -0.52, 46.42], [-7.83, 1.38, 45.7], [-9.39, 3.28, 45.01], [-10.89, -0.89, 44.42], [-6.39, 1.15, 43.59], [-10.66, 2.85, 43.17], [-9.16, -1.24, 42.55], [-7.86, 0.56, 41.94], [-9.23, 2.32, 41.47], [-10.86, -1.79, 40.75], [-12.42, 0.11, 40.06], [-10.75, 1.94, 39.47], [-9.42, -2.02, 38.64], [-7.93, -0.31, 38.21], [-9.03, 1.59, 37.6], [-7.73, 3.39, 36.99], [-12.26, -0.85, 36.51], [-10.73, 1.05, 35.79], [-6.52, 2.95, 35.1], [-7.9, -1.33, 34.42], [-9.24, 0.73, 33.74], [-7.74, 2.43, 33.24], [-12.17, -1.66, 32.68], [-10.76, 0.12, 32.13], [-6.23, 1.91, 31.56], [-13.55, -2.15, 30.62], [-9.95, -0.55, 30.16], [-8.09, 1.07, 30.23], [-3.43, 1.55, 53.43], [-11.29, -2.83, 52.42], [-6.28, -0.76, 52.7], [-4.95, 0.91, 51.89], [-9.39, -3.23, 51.3], [-2.03, -1.3, 50.75], [-3.77, 0.43, 49.97], [-11.04, -3.74, 49.4], [-6.52, -1.69, 48.55], [-5.03, 0.02, 48.12], [-9.29, -4.08, 47.51], [-13.76, -2.28, 46.9], [-3.6, -0.52, 46.42], [-2.07, 1.38, 45.7], [-12.55, -2.72, 45.01], [-5.13, -0.89, 44.42], [-9.55, -4.85, 43.59], [-4.9, 2.85, 43.17], [-3.4, -1.24, 42.55], [-2.1, 0.56, 41.94], [-3.47, 2.32, 41.47], [-5.1, -1.79, 40.75], [-6.66, 0.11, 40.06], [-4.99, 1.94, 39.47], [-3.66, -2.02, 38.64], [-2.17, -0.31, 38.21], [-3.27, 1.59, 37.6], [-10.89, -2.61, 36.99], [-6.5, -0.85, 36.51], [-4.97, 1.05, 35.79], [-9.68, -3.06, 35.1], [-2.16, -1.33, 34.46], [-3.5, 0.73, 33.74], [-11.0, -3.53, 33.3], [-6.16, -1.62, 32.53], [-4.77, 0.15, 31.94], [-9.55, -4.04, 31.63], [-8.14, -1.93, 31.16], [-3.37, -0.31, 30.19], [-11.21, -3.98, 29.64]], "largest_force_eV_per_A": 0.018}, "notes_on_the_results": {"warnings": ["The slab of AgGaS₂ carries a field, by which its levels are put 0.19 eV higher at the interface than in its middle. The values are less sure for that.", "The comparison with measurements had no search of the whole zone, and took every spin–orbit shift from r²SCAN, so it doesn't test how the edges of GeTe are found here."]}, "run_times": ["structure search with the learned potential PET-MAD and D3 (208 atoms): 392 s on 16 vCPUs (AMD EPYC).", "r²SCAN+rVV10 potentials and edges of a bulk crystal in our DFT code, 2 runs (2 to 8 atoms): 6 to 11 s each on 16 vCPUs (AMD EPYC).", "HSE06 band edges of a bulk crystal in our DFT code, 2 runs (2 to 8 atoms): 11 s each on 16 vCPUs (AMD EPYC).", "r²SCAN+rVV10 relaxation of a slab in our DFT code, 5 runs (88 to 208 atoms): 116 to 861 s each on 16 vCPUs (Intel Xeon).", "r²SCAN+rVV10 single point of a slab in our DFT code, 5 runs (88 to 208 atoms): 71 to 471 s each on 16 vCPUs (Intel Xeon).", "HSE06 band edges of GeTe, at listed points and over the zone, in our DFT code (2 atoms): 11 s on 16 vCPUs (AMD EPYC).", "HSE06 band edges of GeTe over the zone, without and with spin–orbit coupling, each started from r²SCAN, in our DFT code (2 atoms): 110 s on 16 vCPUs (Intel Xeon).", "HSE06 band edges of AgGaS₂, at listed points and over the zone, in our DFT code (8 atoms): 19 s on 16 vCPUs (Intel Xeon)."]}